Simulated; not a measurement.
{"formula": "Hg3SnS2F6", "space_group": "P-3m1", "property": "band gap", "method": {"name": "HSE06, without phonons or spin–orbit coupling, but for the values that name the coupling", "program": "dft", "known_error": "In our tests on crystals other than halides to which it gave 4 to 6 eV, HSE06 missed 14 measured band gaps by 0.4 eV on average, nearly always too narrow, and 28 edges of absorption by as much, either way."}, "notes": ["The change that spin–orbit coupling makes to the gap is from HSE06 made self-consistent with it."], "caution": "The crystal's structure or ground state is in some doubt; see the notes after the results.", "structure": {"cell": {"a": 7.186, "c": 4.987}, "sites": [["Hg", "3e", 0.5, 0, 0], ["Sn", "1b", 0, 0, 0.5], ["S", "2d", "1/3", "2/3", 0.2358], ["F", "6i", 0.1315, 0.8685, 0.7237]], "relaxed_in": "r²SCAN", "starting_structure": "a guess, made by putting other elements into another crystal's structure, and relaxing or resizing it with learned potentials"}, "values": {"band_gap_eV": 4.53, "gap_type": "indirect", "valence_top_at": "M", "conduction_bottom_at": "Γ", "least_direct_gap_eV": 4.89, "least_direct_gap_at": "Γ", "band_gap_with_spin_orbit_eV": 4.54, "least_direct_gap_with_spin_orbit_eV": 4.77}, "ground_state": {"method": "r²SCAN", "program": "dft", "energy_above_hull_meV_per_atom": 0, "band_gap_eV": 3.75, "band_gap_with_spin_orbit_eV": 3.75, "magnetic_order": "none"}, "notes_on_the_results": {"notes": ["The remaining notes are on the crystal's structure and ground state.", "Learned potentials relaxed some other structures of this formula and put them higher, and DFT didn't calculate them, so one may still be lower."]}, "run_times": {"this_property": ["HSE06 single point with band energies, 2 runs (12 atoms, 36 k-points): 10 s (bands at 1 k-point) and 25 s (bands at 2 k-points) on 16 vCPUs.", "HSE06+SOC single point with band energies (12 atoms, 36 k-points, bands at 1 k-point): 50 s on 16 vCPUs (AMD EPYC).", "Together these used 23 vCPU-minutes."]}}